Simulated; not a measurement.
{"formula": "BaLuHO2", "space_group": "P3_221", "property": "orbital make-up of the electronic states", "method": {"name": "r²SCAN, with Löwdin's projections of the states", "program": "our DFT code", "known_error": "In our tests on 61 crystals, our DFT code and VASP agreed within 0.05 eV on a centre and 1 point on a share nine times in ten, but another choice of orbitals often changes a share by 10 to 60% of itself, and typically moves a centre by 0.1 eV, or by 0.3 for an early metal's d and 0.7 for a metal's p."}, "notes": ["Our DFT code projects the states on free atoms' orbitals, made orthogonal by Löwdin's method, and our own script averages over energy, so counts and shares are approximate.", "A shell's centre is the mean energy of the middle 80% of its filled states, over all its element's atoms, and its marks are the means around their 10% and 90% points. Its count includes its share of the bonds, so a formally empty shell has one too.", "What a shell has below the lowest energy that is counted, as in the 2s bands of N, O and F, is left out, so its count can be short.", "Energies are from the valence-band top, and states are counted down to −12 eV, or −17 for Ba 5p. A shell may have gaps between its marks, so its centre is a mean and needn't be a level. Weight in a distant band can pull a mark far out, and the centre too.", "The shares of the highest filled and the lowest empty state are means over any states that are degenerate with them. Those within 0.3 eV can differ, since a flatter band nearby can outweigh that state.", "The rest of the states lies in shells that aren't named, such as most elements' outer s, or in no orbital, as between the atoms. Most metals' empty p shells aren't projected on, so their neighbours' counts and shares take in part of that weight.", "The empty d shell of Ba is projected on for the shares, and not for the counts.", "The d shells of Ba and Lu are wide enough to take in part of the neighbours' states, so their weight in the filled states can be too high.", "r²SCAN puts Lu's filled 4f levels too high, so their centre is too shallow, and their share of the highest filled states can be too high.", "These states are calculated without spin–orbit coupling, which would split Ba 5p and Lu 4f.", "The remaining notes are on the crystal's structure and ground state.", "The gap in r²SCAN is typically 20 to 30% too narrow, by our tests."], "structure": {"cell": {"a": 6.078, "c": 7.394}, "sites": [["Ba", "3a", 0.3386, 0, "2/3"], ["Lu", "3b", 0.3523, 0, "1/6"], ["O", "6c", 0.1242, 0.6354, 0.0335], ["H", "3a", 0.877, 0, "2/3"]], "relaxed_in": "r²SCAN", "starting_structure": "a guess, made by putting other elements into another crystal's structure, and relaxing or resizing it with learned potentials"}, "values": {"filled_shells": {"Ba 5p": {"electrons_per_atom": 5.9, "centre_eV": -11.35, "lower_mark_eV": -11.6, "upper_mark_eV": -10.7}, "Lu 5d": {"electrons_per_atom": 1.5, "centre_eV": -2.23, "lower_mark_eV": -5.1, "upper_mark_eV": -1.1}, "Lu 4f": {"electrons_per_atom": 14.0, "centre_eV": -1.75, "lower_mark_eV": -2.3, "upper_mark_eV": -1.1}, "O 2p": {"electrons_per_atom": 5.1, "centre_eV": -1.83, "lower_mark_eV": -3.0, "upper_mark_eV": -0.6}, "H 1s": {"electrons_per_atom": 1.4, "centre_eV": -1.79, "lower_mark_eV": -3.4, "upper_mark_eV": -0.3}}, "shares_within_0.3_eV_of_the_valence_band_top_percent": {"O 2p": 55, "H 1s": 20, "Lu 4f": 17, "Ba 5d": 4, "Lu 5d": 2, "the rest": 2}, "shares_within_0.3_eV_of_the_conduction_band_bottom_percent": {"Ba 5d": 50, "Lu 5d": 35, "O 2p": 5, "the rest": 10}, "shares_of_the_highest_filled_state_percent": {"O 2p": 45, "H 1s": 33, "Lu 4f": 15, "Lu 5d": 3, "Ba 5d": 2, "the rest": 2}, "shares_of_the_lowest_empty_state_percent": {"Ba 5d": 49, "Lu 5d": 40, "O 2p": 3, "the rest": 9}}, "ground_state": {"method": "r²SCAN", "program": "our DFT code", "energy_above_hull_meV_per_atom": 0, "magnetic_order": "none"}, "notes_on_the_results": {"notes": ["The highest energy at which Ba 5p holds most of the states is −11.10 eV, and the next band begins 7.35 eV above that."]}, "run_times": {"this_property": ["Our DFT code, r²SCAN single point with density of states, 2 runs (15 atoms, 100 k-points, 968-point k-mesh for the density of states): 37 to 42 s each on 16 vCPUs.", "Of these, the runs added for the analysis of the shells (methods run: r²SCAN) used 11 vCPU-minutes.", "Of these, the runs added for the analysis of the band edges (methods run: r²SCAN) used 9.9 vCPU-minutes.", "A calculation may also rest on runs that weren't added for it."]}}